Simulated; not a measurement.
{"series": "Thermal ALD on C49-TiSi₂(021) with Si2Cl6 and then H2", "what_changes": "the metal's precursor", "about": "These values are gathered from the members' own records, and the series may have further members that aren't given here. A pair of members is compared in the methods that have both. The methods disagree on it if two put it in opposite orders, each by more than any stated margin, and it's otherwise too close to tell if one is within that margin. Signs are counted likewise. A percentage is null where the mean size is within the margin. Agreement between methods doesn't show that they're right.", "quantities": [{"quantity": "the lowest temperature at which the precursor by itself goes on depositing its metal, or a carbide, nitride, oxide or phosphide of it, in K", "methods_and_checks": ["Our own mean-field simulations of thermal ALD on one face of the film, every 25 °C from 50 to 650 °C, with rate constants from plane-wave DFT: rev-vdW-DF2's structures and vibrations, and each functional's single points. Doses are 10 Pa of the precursor for 2 s and 100 Pa of each co-reactant for 10 s. optB88-vdW is close kin to rev-vdW-DF2, and RPBE has no dispersion, which can give a molecule a false barrier to landing. The model has only the film's own surface and buries free carbon only where a quantity says so, so it can miss the decomposition that ends a real window. It assumes that by-products never return, so that an uphill cycle can run, that a dose of Si or B limits itself, and that just one layer of a compound film can react in a cycle, and mixes freely. It also assumes that H and a co-reactant's own species don't crowd the precursor's, though in DFT's layers they do. Many windows rest on that, so a note gives rev-vdW-DF2's value with shared crowding where it differs. Each cycle has its own list of steps, whose choice can change a carbon-bearing precursor's growth hundreds of times, and decide whether there is any. A full layer can jam, since a step's products need their whole size in it, which can give a false lack of growth. Growth can be very sensitive to those sizes: making one residue 7% smaller cut one cycle's a hundredfold, and giving fragments that differ only in H their own sizes, in place of one, moved some onsets by over 200 K, in several functionals alike. Growth counts as the film's where it's near its composition, the precursor doesn't go on depositing with its residues, and no one foreign solid stays favoured, with over one atom a nm² of its foreign elements on the face, through all the doses (in unlimited growth, the precursor's) of the last cycle, or of most of the last ones where they swing. One usually is after some dose, so a real film may be impure. Growth doesn't count as self-limited where a longer dose of the precursor, or of a co-reactant with Al or Zn, was found to raise the deposit steeply, to several layers. All four functionals put every checked deposition from a halide, a carbonyl or RuO4 too far uphill, by about half of its enthalpy's mean size, so a lack of growth, or etching, may be false even where they agree. This model missed our pass mark against published processes (70% of each outcome right, and temperatures within 50 K, better than guessing their median and 75% in order). So did an earlier version, whose cases guided its changes. It ran at its own doses, on flat faces, and is fitted to no case, but wasn't built blind to any. Growth counted, self-limited or not, at any temperature that the paper tried, unless one foreign solid stayed favoured. The figures are rev-vdW-DF2's. Its new cases are too few for a pass. Of 6 processes that grew the metal, it grew it in 3, but all of those are just old cases with one more dose. In 6 that grew an oxide or a nitride, it grew no metal, but nothing else either. For 7 precursors, its temperatures of decomposition were a mean 219 K from the published ones (42% of the absolute temperature; +162 K with its sign), or 120 K (23%; +40 K) if their carbon can become graphite, against 85 K for guessing their median. Many of the published ones are only upper bounds, and one is disputed. On the old cases, which are no test of the changes, it grew the metal in 19 of the 24 that did (RPBE in 4, and rev-vdW-DF2 in 2 if every adsorbate crowds every other), and wrongly in 3 of the 11 that didn't. It was off by 78 K (16%; +58 K) in 18 lowest reported temperatures of growth, against 47 K for guessing, and by 267 K (50%; +255 K) in 8 of decomposition, or 126 K (24%; +37 K) with graphite, against 86 K. Temperatures outside 50 to 650 °C count as those ends, and without graphite 9 of the 15 precursors didn't decompose below 650 °C. Most of the processes that grew the metal burn the ligands of Ru, Rh or Ir, and none confirms the model's growth from a chloride, or of a silicide or an aluminide. The model also missed our pass mark on published processes for Co, Cu, Ni, Pt, W and four nitrides, with no silicide or aluminide among them. They were listed beforehand, but the model was then changed after runs on closely related cycles, and a few weren't calculated. In rev-vdW-DF2 it grew the metal in 13 of 15 that did (7 if every adsorbate crowds every other, and 4 in RPBE), though two of those were only a Cu precursor's own decomposition. The count stayed at 13 until more of nitrogen's steps were added, which made it 14, but that came after these results had been seen, so the gain is no test. It grew the metal in just 2 of 12 more that had been set aside as poorer tests. It grew a conducting nitride in 2 of 10 that did, and only from 450 °C. Of 28 that gave an oxide, another nitride or nothing, it wrongly grew the conductor in 11 (4 with that crowding), and nothing in 14. With O₂ or O₃ as the only co-reactant, all 12 processes of Co, Cu, Ni and W really gave oxides, but it gave the metal in 7. It was off by a mean 122 K (23% of the absolute temperature; +89 K with its sign) in 11 lowest reported temperatures of growth, most of all on the nitrides, against 79 K for guessing their median. In 11 temperatures of decomposition, many only bounds and none on Cu or Ni, it was off by 264 K (51%; +264 K), or 135 K (26%; +84 K) with graphite, against 66 K. Those figures count as 650 °C the 2 that didn't grow below that, and the 7 that didn't decompose (1 with graphite)."], "members": [{"member": "Ti(C6H6)2", "note": "No temperature can be given in r²SCAN+rVV10 and RPBE. With shared crowding, 823 K. Any metal from the precursor by itself grows at this compound face's rates, though it would soon cover the face, so such growth may be false. The precursor's carbon has no sink in the model's main runs, so any that stays shuts the face, and limits the growth by assumption. A lack of deposition by the precursor alone, or a window's upper end, is therefore no sign that it's stable. In the other limit, if its carbon can also become graphite with no barrier, which may be too easy, the precursor alone first goes on depositing at 400 °C in rev-vdW-DF2. Only bare C atoms and chains become graphite, so any other fragments can jam the face, and delay that by over 100 K.", "rev-vdW-DF2": 898.0, "optB88-vdW": 798.0}, {"member": "Ti(CH3)2Cp2", "note": "No temperature can be given in rev-vdW-DF2, r²SCAN+rVV10, optB88-vdW and RPBE. The precursor's carbon has no sink in the model's main runs, so any that stays shuts the face, and limits the growth by assumption. A lack of deposition by the precursor alone, or a window's upper end, is therefore no sign that it's stable. In the other limit, if its carbon can also become graphite with no barrier, which may be too easy, the precursor alone first goes on depositing at 500 °C in rev-vdW-DF2. Only bare C atoms and chains become graphite, so any other fragments can jam the face, and delay that by over 100 K."}, {"member": "Ti(CH3)Cl3", "note": "No temperature can be given in rev-vdW-DF2, r²SCAN+rVV10, optB88-vdW and RPBE. With shared crowding, 598 K. The precursor's carbon has no sink in the model's main runs, so any that stays shuts the face, and limits the growth by assumption. A lack of deposition by the precursor alone, or a window's upper end, is therefore no sign that it's stable. In the other limit, if its carbon can also become graphite with no barrier, which may be too easy, the precursor alone first goes on depositing at 200 °C in rev-vdW-DF2. Only bare C atoms and chains become graphite, so any other fragments can jam the face, and delay that by over 100 K. In optB88-vdW the equations couldn't be integrated at some temperatures up to 400 °C, which count as giving no growth."}, {"member": "Ti(CH3CH(CH3)O)4", "note": "No temperature can be given in RPBE. With shared crowding, 648 K. Any metal from the precursor by itself grows at this compound face's rates, though it would soon cover the face, so such growth may be false. The precursor's carbon has no sink in the model's main runs, so any that stays shuts the face, and limits the growth by assumption. A lack of deposition by the precursor alone, or a window's upper end, is therefore no sign that it's stable. In the other limit, if its carbon can also become graphite with no barrier, which may be too easy, the precursor alone first goes on depositing at 200 °C in rev-vdW-DF2. Only bare C atoms and chains become graphite, so any other fragments can jam the face, and delay that by over 100 K.", "rev-vdW-DF2": 598.0, "r²SCAN+rVV10": 648.0, "optB88-vdW": 698.0}, {"member": "Ti(N(CH3)2)2Cl2", "note": "No temperature can be given in RPBE. With shared crowding, 798 K. Any metal from the precursor by itself grows at this compound face's rates, though it would soon cover the face, so such growth may be false. The precursor's carbon has no sink in the model's main runs, so any that stays shuts the face, and limits the growth by assumption. A lack of deposition by the precursor alone, or a window's upper end, is therefore no sign that it's stable. In the other limit, if its carbon can also become graphite with no barrier, which may be too easy, the precursor alone first goes on depositing at 175 °C in rev-vdW-DF2. Only bare C atoms and chains become graphite, so any other fragments can jam the face, and delay that by over 100 K.", "rev-vdW-DF2": 548.0, "r²SCAN+rVV10": 598.0, "optB88-vdW": 548.0}, {"member": "Ti(N(CH3)2)3Cp", "note": "No temperature can be given in rev-vdW-DF2, r²SCAN+rVV10, optB88-vdW and RPBE. The precursor's carbon has no sink in the model's main runs, so any that stays shuts the face, and limits the growth by assumption. A lack of deposition by the precursor alone, or a window's upper end, is therefore no sign that it's stable. In the other limit, if its carbon can also become graphite with no barrier, which may be too easy, the precursor alone first goes on depositing at 575 °C in rev-vdW-DF2. Only bare C atoms and chains become graphite, so any other fragments can jam the face, and delay that by over 100 K."}, {"member": "Ti(N(CH3)2)4", "note": "No temperature can be given in rev-vdW-DF2, r²SCAN+rVV10, optB88-vdW and RPBE. The precursor's carbon has no sink in the model's main runs, so any that stays shuts the face, and limits the growth by assumption. A lack of deposition by the precursor alone, or a window's upper end, is therefore no sign that it's stable. In the other limit, if its carbon can also become graphite with no barrier, which may be too easy, the precursor alone first goes on depositing at 600 °C in rev-vdW-DF2. Only bare C atoms and chains become graphite, so any other fragments can jam the face, and delay that by over 100 K."}, {"member": "TiBr4", "note": "None up to 923 K in rev-vdW-DF2, r²SCAN+rVV10, optB88-vdW and RPBE."}, {"member": "TiCl4", "note": "None up to 923 K in rev-vdW-DF2, r²SCAN+rVV10, optB88-vdW and RPBE."}, {"member": "TiCpCl3", "note": "No temperature can be given in rev-vdW-DF2, r²SCAN+rVV10, optB88-vdW and RPBE. The precursor's carbon has no sink in the model's main runs, so any that stays shuts the face, and limits the growth by assumption. A lack of deposition by the precursor alone, or a window's upper end, is therefore no sign that it's stable. In the other limit, if its carbon can also become graphite with no barrier, which may be too easy, the precursor alone first goes on depositing at 475 °C in rev-vdW-DF2. Only bare C atoms and chains become graphite, so any other fragments can jam the face, and delay that by over 100 K."}, {"member": "TiF4", "note": "None up to 923 K in rev-vdW-DF2, r²SCAN+rVV10, optB88-vdW and RPBE. TiF3 leaves as fast as its vapour pressure in the model allows at 375 to 400 °C in r²SCAN+rVV10; 325 to 350 °C in optB88-vdW. That rate is an upper bound, and the pressure can be several powers of ten off, so any etching, onset or end of growth there is unsure."}, {"member": "TiI4", "note": "None up to 923 K in rev-vdW-DF2, r²SCAN+rVV10, optB88-vdW and RPBE."}], "agreement": {"margin": 25.0, "all methods": {"on_each_member's_sign": {"agree": 3, "disagree": 0}, "on_each_pair's_order": {"agree": 3, "disagree": 0}}, "optB88-vdW against rev-vdW-DF2": {"on_each_member's_sign": {"agree": 3, "disagree": 0}, "on_each_pair's_order": {"agree": 3, "disagree": 0}, "mean_difference": 0.0, "mean_absolute_difference_as_percent_of_the_mean_size": 9.8, "mean_absolute_difference_in_changes_between_members_as_percent_of_their_mean_size": 57.1}, "r²SCAN+rVV10 against rev-vdW-DF2": {"on_each_member's_sign": {"agree": 2, "disagree": 0}, "on_each_pair's_order": {"agree": 1, "disagree": 0}, "mean_difference": 50.0, "mean_absolute_difference_as_percent_of_the_mean_size": 8.7, "mean_absolute_difference_in_changes_between_members_as_percent_of_their_mean_size": 0.0}}}, {"quantity": "the lowest temperature at which one dose of the precursor by itself leaves a C atom a nm² in broken ligands, in K", "methods_and_checks": ["Our own mean-field simulations of thermal ALD on one face of the film, every 25 °C from 50 to 650 °C, with rate constants from plane-wave DFT: rev-vdW-DF2's structures and vibrations, and each functional's single points. Doses are 10 Pa of the precursor for 2 s and 100 Pa of each co-reactant for 10 s. optB88-vdW is close kin to rev-vdW-DF2, and RPBE has no dispersion, which can give a molecule a false barrier to landing. The model has only the film's own surface and buries free carbon only where a quantity says so, so it can miss the decomposition that ends a real window. It assumes that by-products never return, so that an uphill cycle can run, that a dose of Si or B limits itself, and that just one layer of a compound film can react in a cycle, and mixes freely. It also assumes that H and a co-reactant's own species don't crowd the precursor's, though in DFT's layers they do. Many windows rest on that, so a note gives rev-vdW-DF2's value with shared crowding where it differs. Each cycle has its own list of steps, whose choice can change a carbon-bearing precursor's growth hundreds of times, and decide whether there is any. A full layer can jam, since a step's products need their whole size in it, which can give a false lack of growth. Growth can be very sensitive to those sizes: making one residue 7% smaller cut one cycle's a hundredfold, and giving fragments that differ only in H their own sizes, in place of one, moved some onsets by over 200 K, in several functionals alike. Growth counts as the film's where it's near its composition, the precursor doesn't go on depositing with its residues, and no one foreign solid stays favoured, with over one atom a nm² of its foreign elements on the face, through all the doses (in unlimited growth, the precursor's) of the last cycle, or of most of the last ones where they swing. One usually is after some dose, so a real film may be impure. Growth doesn't count as self-limited where a longer dose of the precursor, or of a co-reactant with Al or Zn, was found to raise the deposit steeply, to several layers. All four functionals put every checked deposition from a halide, a carbonyl or RuO4 too far uphill, by about half of its enthalpy's mean size, so a lack of growth, or etching, may be false even where they agree. This model missed our pass mark against published processes (70% of each outcome right, and temperatures within 50 K, better than guessing their median and 75% in order). So did an earlier version, whose cases guided its changes. It ran at its own doses, on flat faces, and is fitted to no case, but wasn't built blind to any. Growth counted, self-limited or not, at any temperature that the paper tried, unless one foreign solid stayed favoured. The figures are rev-vdW-DF2's. Its new cases are too few for a pass. Of 6 processes that grew the metal, it grew it in 3, but all of those are just old cases with one more dose. In 6 that grew an oxide or a nitride, it grew no metal, but nothing else either. For 7 precursors, its temperatures of decomposition were a mean 219 K from the published ones (42% of the absolute temperature; +162 K with its sign), or 120 K (23%; +40 K) if their carbon can become graphite, against 85 K for guessing their median. Many of the published ones are only upper bounds, and one is disputed. On the old cases, which are no test of the changes, it grew the metal in 19 of the 24 that did (RPBE in 4, and rev-vdW-DF2 in 2 if every adsorbate crowds every other), and wrongly in 3 of the 11 that didn't. It was off by 78 K (16%; +58 K) in 18 lowest reported temperatures of growth, against 47 K for guessing, and by 267 K (50%; +255 K) in 8 of decomposition, or 126 K (24%; +37 K) with graphite, against 86 K. Temperatures outside 50 to 650 °C count as those ends, and without graphite 9 of the 15 precursors didn't decompose below 650 °C. Most of the processes that grew the metal burn the ligands of Ru, Rh or Ir, and none confirms the model's growth from a chloride, or of a silicide or an aluminide. The model also missed our pass mark on published processes for Co, Cu, Ni, Pt, W and four nitrides, with no silicide or aluminide among them. They were listed beforehand, but the model was then changed after runs on closely related cycles, and a few weren't calculated. In rev-vdW-DF2 it grew the metal in 13 of 15 that did (7 if every adsorbate crowds every other, and 4 in RPBE), though two of those were only a Cu precursor's own decomposition. The count stayed at 13 until more of nitrogen's steps were added, which made it 14, but that came after these results had been seen, so the gain is no test. It grew the metal in just 2 of 12 more that had been set aside as poorer tests. It grew a conducting nitride in 2 of 10 that did, and only from 450 °C. Of 28 that gave an oxide, another nitride or nothing, it wrongly grew the conductor in 11 (4 with that crowding), and nothing in 14. With O₂ or O₃ as the only co-reactant, all 12 processes of Co, Cu, Ni and W really gave oxides, but it gave the metal in 7. It was off by a mean 122 K (23% of the absolute temperature; +89 K with its sign) in 11 lowest reported temperatures of growth, most of all on the nitrides, against 79 K for guessing their median. In 11 temperatures of decomposition, many only bounds and none on Cu or Ni, it was off by 264 K (51%; +264 K), or 135 K (26%; +84 K) with graphite, against 66 K. Those figures count as 650 °C the 2 that didn't grow below that, and the 7 that didn't decompose (1 with graphite)."], "members": [{"member": "Ti(C6H6)2", "note": "None up to 923 K in RPBE. With shared crowding, 648 K. Any metal from the precursor by itself grows at this compound face's rates, though it would soon cover the face, so such growth may be false. The precursor's carbon has no sink in the model's main runs, so any that stays shuts the face, and limits the growth by assumption. A lack of deposition by the precursor alone, or a window's upper end, is therefore no sign that it's stable. In the other limit, if its carbon can also become graphite with no barrier, which may be too easy, the precursor alone first goes on depositing at 400 °C in rev-vdW-DF2. Only bare C atoms and chains become graphite, so any other fragments can jam the face, and delay that by over 100 K.", "rev-vdW-DF2": 623.0, "r²SCAN+rVV10": 673.0, "optB88-vdW": 673.0}, {"member": "Ti(CH3)2Cp2", "note": "None up to 923 K in RPBE. Perhaps lower in rev-vdW-DF2, r²SCAN+rVV10 and optB88-vdW. The precursor's carbon has no sink in the model's main runs, so any that stays shuts the face, and limits the growth by assumption. A lack of deposition by the precursor alone, or a window's upper end, is therefore no sign that it's stable. In the other limit, if its carbon can also become graphite with no barrier, which may be too easy, the precursor alone first goes on depositing at 500 °C in rev-vdW-DF2. Only bare C atoms and chains become graphite, so any other fragments can jam the face, and delay that by over 100 K.", "rev-vdW-DF2": 323.0, "r²SCAN+rVV10": 323.0, "optB88-vdW": 323.0}, {"member": "Ti(CH3)Cl3", "note": "None up to 923 K in RPBE. Perhaps lower in rev-vdW-DF2, r²SCAN+rVV10 and optB88-vdW. With shared crowding, 473 K. The precursor's carbon has no sink in the model's main runs, so any that stays shuts the face, and limits the growth by assumption. A lack of deposition by the precursor alone, or a window's upper end, is therefore no sign that it's stable. In the other limit, if its carbon can also become graphite with no barrier, which may be too easy, the precursor alone first goes on depositing at 200 °C in rev-vdW-DF2. Only bare C atoms and chains become graphite, so any other fragments can jam the face, and delay that by over 100 K. In optB88-vdW the equations couldn't be integrated at some temperatures up to 400 °C, which count as giving no growth.", "rev-vdW-DF2": 323.0, "r²SCAN+rVV10": 323.0, "optB88-vdW": 323.0}, {"member": "Ti(CH3CH(CH3)O)4", "note": "None up to 923 K in RPBE. Any metal from the precursor by itself grows at this compound face's rates, though it would soon cover the face, so such growth may be false. The precursor's carbon has no sink in the model's main runs, so any that stays shuts the face, and limits the growth by assumption. A lack of deposition by the precursor alone, or a window's upper end, is therefore no sign that it's stable. In the other limit, if its carbon can also become graphite with no barrier, which may be too easy, the precursor alone first goes on depositing at 200 °C in rev-vdW-DF2. Only bare C atoms and chains become graphite, so any other fragments can jam the face, and delay that by over 100 K.", "rev-vdW-DF2": 398.0, "r²SCAN+rVV10": 448.0, "optB88-vdW": 448.0}, {"member": "Ti(N(CH3)2)2Cl2", "note": "None up to 923 K in RPBE. Perhaps lower in rev-vdW-DF2, r²SCAN+rVV10 and optB88-vdW. Any metal from the precursor by itself grows at this compound face's rates, though it would soon cover the face, so such growth may be false. The precursor's carbon has no sink in the model's main runs, so any that stays shuts the face, and limits the growth by assumption. A lack of deposition by the precursor alone, or a window's upper end, is therefore no sign that it's stable. In the other limit, if its carbon can also become graphite with no barrier, which may be too easy, the precursor alone first goes on depositing at 175 °C in rev-vdW-DF2. Only bare C atoms and chains become graphite, so any other fragments can jam the face, and delay that by over 100 K.", "rev-vdW-DF2": 323.0, "r²SCAN+rVV10": 323.0, "optB88-vdW": 323.0}, {"member": "Ti(N(CH3)2)3Cp", "note": "None up to 923 K in RPBE. Perhaps lower in rev-vdW-DF2, r²SCAN+rVV10 and optB88-vdW. With shared crowding, none. The precursor's carbon has no sink in the model's main runs, so any that stays shuts the face, and limits the growth by assumption. A lack of deposition by the precursor alone, or a window's upper end, is therefore no sign that it's stable. In the other limit, if its carbon can also become graphite with no barrier, which may be too easy, the precursor alone first goes on depositing at 575 °C in rev-vdW-DF2. Only bare C atoms and chains become graphite, so any other fragments can jam the face, and delay that by over 100 K.", "rev-vdW-DF2": 323.0, "r²SCAN+rVV10": 323.0, "optB88-vdW": 323.0}, {"member": "Ti(N(CH3)2)4", "note": "None up to 923 K in RPBE. Perhaps lower in rev-vdW-DF2, r²SCAN+rVV10 and optB88-vdW. The precursor's carbon has no sink in the model's main runs, so any that stays shuts the face, and limits the growth by assumption. A lack of deposition by the precursor alone, or a window's upper end, is therefore no sign that it's stable. In the other limit, if its carbon can also become graphite with no barrier, which may be too easy, the precursor alone first goes on depositing at 600 °C in rev-vdW-DF2. Only bare C atoms and chains become graphite, so any other fragments can jam the face, and delay that by over 100 K.", "rev-vdW-DF2": 323.0, "r²SCAN+rVV10": 323.0, "optB88-vdW": 323.0}, {"member": "TiCpCl3", "note": "None up to 923 K in RPBE. With shared crowding, 798 K. The precursor's carbon has no sink in the model's main runs, so any that stays shuts the face, and limits the growth by assumption. A lack of deposition by the precursor alone, or a window's upper end, is therefore no sign that it's stable. In the other limit, if its carbon can also become graphite with no barrier, which may be too easy, the precursor alone first goes on depositing at 475 °C in rev-vdW-DF2. Only bare C atoms and chains become graphite, so any other fragments can jam the face, and delay that by over 100 K.", "rev-vdW-DF2": 598.0, "r²SCAN+rVV10": 598.0, "optB88-vdW": 573.0}], "agreement": {"margin": 25.0, "all methods": {"on_each_member's_sign": {"agree": 8, "disagree": 0}, "on_each_pair's_order": {"agree": 17, "disagree": 0, "too_close_to_tell": 11}}, "r²SCAN+rVV10 against rev-vdW-DF2": {"on_each_member's_sign": {"agree": 8, "disagree": 0}, "on_each_pair's_order": {"agree": 17, "disagree": 0, "too_close_to_tell": 11}, "mean_difference": 12.5, "mean_absolute_difference_as_percent_of_the_mean_size": 3.1, "mean_absolute_difference_in_changes_between_members_as_percent_of_their_mean_size": 16.2}, "optB88-vdW against rev-vdW-DF2": {"on_each_member's_sign": {"agree": 8, "disagree": 0}, "on_each_pair's_order": {"agree": 17, "disagree": 0, "too_close_to_tell": 11}, "mean_difference": 9.38, "mean_absolute_difference_as_percent_of_the_mean_size": 3.9, "mean_absolute_difference_in_changes_between_members_as_percent_of_their_mean_size": 20.9}}}, {"quantity": "the lowest temperature at which the precursor by itself goes on depositing if its carbon can also become graphite with no barrier, in K", "methods_and_checks": ["Our own mean-field simulations of thermal ALD on one face of the film, every 25 °C from 50 to 650 °C, with rate constants from plane-wave DFT: rev-vdW-DF2's structures and vibrations, and each functional's single points. Doses are 10 Pa of the precursor for 2 s and 100 Pa of each co-reactant for 10 s. optB88-vdW is close kin to rev-vdW-DF2, and RPBE has no dispersion, which can give a molecule a false barrier to landing. The model has only the film's own surface and buries free carbon only where a quantity says so, so it can miss the decomposition that ends a real window. It assumes that by-products never return, so that an uphill cycle can run, that a dose of Si or B limits itself, and that just one layer of a compound film can react in a cycle, and mixes freely. It also assumes that H and a co-reactant's own species don't crowd the precursor's, though in DFT's layers they do. Many windows rest on that, so a note gives rev-vdW-DF2's value with shared crowding where it differs. Each cycle has its own list of steps, whose choice can change a carbon-bearing precursor's growth hundreds of times, and decide whether there is any. A full layer can jam, since a step's products need their whole size in it, which can give a false lack of growth. Growth can be very sensitive to those sizes: making one residue 7% smaller cut one cycle's a hundredfold, and giving fragments that differ only in H their own sizes, in place of one, moved some onsets by over 200 K, in several functionals alike. Growth counts as the film's where it's near its composition, the precursor doesn't go on depositing with its residues, and no one foreign solid stays favoured, with over one atom a nm² of its foreign elements on the face, through all the doses (in unlimited growth, the precursor's) of the last cycle, or of most of the last ones where they swing. One usually is after some dose, so a real film may be impure. Growth doesn't count as self-limited where a longer dose of the precursor, or of a co-reactant with Al or Zn, was found to raise the deposit steeply, to several layers. All four functionals put every checked deposition from a halide, a carbonyl or RuO4 too far uphill, by about half of its enthalpy's mean size, so a lack of growth, or etching, may be false even where they agree. This model missed our pass mark against published processes (70% of each outcome right, and temperatures within 50 K, better than guessing their median and 75% in order). So did an earlier version, whose cases guided its changes. It ran at its own doses, on flat faces, and is fitted to no case, but wasn't built blind to any. Growth counted, self-limited or not, at any temperature that the paper tried, unless one foreign solid stayed favoured. The figures are rev-vdW-DF2's. Its new cases are too few for a pass. Of 6 processes that grew the metal, it grew it in 3, but all of those are just old cases with one more dose. In 6 that grew an oxide or a nitride, it grew no metal, but nothing else either. For 7 precursors, its temperatures of decomposition were a mean 219 K from the published ones (42% of the absolute temperature; +162 K with its sign), or 120 K (23%; +40 K) if their carbon can become graphite, against 85 K for guessing their median. Many of the published ones are only upper bounds, and one is disputed. On the old cases, which are no test of the changes, it grew the metal in 19 of the 24 that did (RPBE in 4, and rev-vdW-DF2 in 2 if every adsorbate crowds every other), and wrongly in 3 of the 11 that didn't. It was off by 78 K (16%; +58 K) in 18 lowest reported temperatures of growth, against 47 K for guessing, and by 267 K (50%; +255 K) in 8 of decomposition, or 126 K (24%; +37 K) with graphite, against 86 K. Temperatures outside 50 to 650 °C count as those ends, and without graphite 9 of the 15 precursors didn't decompose below 650 °C. Most of the processes that grew the metal burn the ligands of Ru, Rh or Ir, and none confirms the model's growth from a chloride, or of a silicide or an aluminide. The model also missed our pass mark on published processes for Co, Cu, Ni, Pt, W and four nitrides, with no silicide or aluminide among them. They were listed beforehand, but the model was then changed after runs on closely related cycles, and a few weren't calculated. In rev-vdW-DF2 it grew the metal in 13 of 15 that did (7 if every adsorbate crowds every other, and 4 in RPBE), though two of those were only a Cu precursor's own decomposition. The count stayed at 13 until more of nitrogen's steps were added, which made it 14, but that came after these results had been seen, so the gain is no test. It grew the metal in just 2 of 12 more that had been set aside as poorer tests. It grew a conducting nitride in 2 of 10 that did, and only from 450 °C. Of 28 that gave an oxide, another nitride or nothing, it wrongly grew the conductor in 11 (4 with that crowding), and nothing in 14. With O₂ or O₃ as the only co-reactant, all 12 processes of Co, Cu, Ni and W really gave oxides, but it gave the metal in 7. It was off by a mean 122 K (23% of the absolute temperature; +89 K with its sign) in 11 lowest reported temperatures of growth, most of all on the nitrides, against 79 K for guessing their median. In 11 temperatures of decomposition, many only bounds and none on Cu or Ni, it was off by 264 K (51%; +264 K), or 135 K (26%; +84 K) with graphite, against 66 K. Those figures count as 650 °C the 2 that didn't grow below that, and the 7 that didn't decompose (1 with graphite)."], "members": [{"member": "Ti(C6H6)2", "note": "No temperature can be given in RPBE. Any metal from the precursor by itself grows at this compound face's rates, though it would soon cover the face, so such growth may be false. The precursor's carbon has no sink in the model's main runs, so any that stays shuts the face, and limits the growth by assumption. A lack of deposition by the precursor alone, or a window's upper end, is therefore no sign that it's stable. In the other limit, if its carbon can also become graphite with no barrier, which may be too easy, the precursor alone first goes on depositing at 400 °C in rev-vdW-DF2. Only bare C atoms and chains become graphite, so any other fragments can jam the face, and delay that by over 100 K.", "rev-vdW-DF2": 673.0, "r²SCAN+rVV10": 698.0, "optB88-vdW": 648.0}, {"member": "Ti(CH3)2Cp2", "note": "No temperature can be given in RPBE. With shared crowding, none. The precursor's carbon has no sink in the model's main runs, so any that stays shuts the face, and limits the growth by assumption. A lack of deposition by the precursor alone, or a window's upper end, is therefore no sign that it's stable. In the other limit, if its carbon can also become graphite with no barrier, which may be too easy, the precursor alone first goes on depositing at 500 °C in rev-vdW-DF2. Only bare C atoms and chains become graphite, so any other fragments can jam the face, and delay that by over 100 K.", "rev-vdW-DF2": 773.0, "r²SCAN+rVV10": 798.0, "optB88-vdW": 748.0}, {"member": "Ti(CH3)Cl3", "note": "No temperature can be given in RPBE. With shared crowding, 498 K. The precursor's carbon has no sink in the model's main runs, so any that stays shuts the face, and limits the growth by assumption. A lack of deposition by the precursor alone, or a window's upper end, is therefore no sign that it's stable. In the other limit, if its carbon can also become graphite with no barrier, which may be too easy, the precursor alone first goes on depositing at 200 °C in rev-vdW-DF2. Only bare C atoms and chains become graphite, so any other fragments can jam the face, and delay that by over 100 K. In optB88-vdW the equations couldn't be integrated at some temperatures up to 400 °C, which count as giving no growth.", "rev-vdW-DF2": 473.0, "r²SCAN+rVV10": 523.0, "optB88-vdW": 473.0}, {"member": "Ti(CH3CH(CH3)O)4", "note": "No temperature can be given in RPBE. With shared crowding, 498 K. Any metal from the precursor by itself grows at this compound face's rates, though it would soon cover the face, so such growth may be false. The precursor's carbon has no sink in the model's main runs, so any that stays shuts the face, and limits the growth by assumption. A lack of deposition by the precursor alone, or a window's upper end, is therefore no sign that it's stable. In the other limit, if its carbon can also become graphite with no barrier, which may be too easy, the precursor alone first goes on depositing at 200 °C in rev-vdW-DF2. Only bare C atoms and chains become graphite, so any other fragments can jam the face, and delay that by over 100 K.", "rev-vdW-DF2": 473.0, "r²SCAN+rVV10": 523.0, "optB88-vdW": 498.0}, {"member": "Ti(N(CH3)2)2Cl2", "note": "No temperature can be given in RPBE. With shared crowding, 798 K. Any metal from the precursor by itself grows at this compound face's rates, though it would soon cover the face, so such growth may be false. The precursor's carbon has no sink in the model's main runs, so any that stays shuts the face, and limits the growth by assumption. A lack of deposition by the precursor alone, or a window's upper end, is therefore no sign that it's stable. In the other limit, if its carbon can also become graphite with no barrier, which may be too easy, the precursor alone first goes on depositing at 175 °C in rev-vdW-DF2. Only bare C atoms and chains become graphite, so any other fragments can jam the face, and delay that by over 100 K.", "rev-vdW-DF2": 448.0, "r²SCAN+rVV10": 548.0, "optB88-vdW": 523.0}, {"member": "Ti(N(CH3)2)3Cp", "note": "No temperature can be given in RPBE. With shared crowding, none. The precursor's carbon has no sink in the model's main runs, so any that stays shuts the face, and limits the growth by assumption. A lack of deposition by the precursor alone, or a window's upper end, is therefore no sign that it's stable. In the other limit, if its carbon can also become graphite with no barrier, which may be too easy, the precursor alone first goes on depositing at 575 °C in rev-vdW-DF2. Only bare C atoms and chains become graphite, so any other fragments can jam the face, and delay that by over 100 K.", "rev-vdW-DF2": 848.0, "r²SCAN+rVV10": 923.0, "optB88-vdW": 848.0}, {"member": "Ti(N(CH3)2)4", "note": "No temperature can be given in RPBE. With shared crowding, none. The precursor's carbon has no sink in the model's main runs, so any that stays shuts the face, and limits the growth by assumption. A lack of deposition by the precursor alone, or a window's upper end, is therefore no sign that it's stable. In the other limit, if its carbon can also become graphite with no barrier, which may be too easy, the precursor alone first goes on depositing at 600 °C in rev-vdW-DF2. Only bare C atoms and chains become graphite, so any other fragments can jam the face, and delay that by over 100 K.", "rev-vdW-DF2": 873.0, "r²SCAN+rVV10": 923.0, "optB88-vdW": 898.0}, {"member": "TiCpCl3", "note": "No temperature can be given in RPBE. The precursor's carbon has no sink in the model's main runs, so any that stays shuts the face, and limits the growth by assumption. A lack of deposition by the precursor alone, or a window's upper end, is therefore no sign that it's stable. In the other limit, if its carbon can also become graphite with no barrier, which may be too easy, the precursor alone first goes on depositing at 475 °C in rev-vdW-DF2. Only bare C atoms and chains become graphite, so any other fragments can jam the face, and delay that by over 100 K.", "rev-vdW-DF2": 748.0, "r²SCAN+rVV10": 623.0, "optB88-vdW": 573.0}], "agreement": {"margin": 25.0, "all methods": {"on_each_member's_sign": {"agree": 8, "disagree": 0}, "on_each_pair's_order": {"agree": 22, "disagree": 1, "too_close_to_tell": 5}}, "r²SCAN+rVV10 against rev-vdW-DF2": {"on_each_member's_sign": {"agree": 8, "disagree": 0}, "on_each_pair's_order": {"agree": 22, "disagree": 1, "too_close_to_tell": 5}, "mean_difference": 31.2, "mean_absolute_difference_as_percent_of_the_mean_size": 9.4, "mean_absolute_difference_in_changes_between_members_as_percent_of_their_mean_size": 32.6}, "optB88-vdW against rev-vdW-DF2": {"on_each_member's_sign": {"agree": 8, "disagree": 0}, "on_each_pair's_order": {"agree": 22, "disagree": 1, "too_close_to_tell": 5}, "mean_difference": -12.5, "mean_absolute_difference_as_percent_of_the_mean_size": 6.6, "mean_absolute_difference_in_changes_between_members_as_percent_of_their_mean_size": 36.9}}}, {"quantity": "the width of the film's window of self-limited growth up to 400 °C, in K (25 for each temperature in it)", "methods_and_checks": ["Our own mean-field simulations of thermal ALD on one face of the film, every 25 °C from 50 to 650 °C, with rate constants from plane-wave DFT: rev-vdW-DF2's structures and vibrations, and each functional's single points. Doses are 10 Pa of the precursor for 2 s and 100 Pa of each co-reactant for 10 s. optB88-vdW is close kin to rev-vdW-DF2, and RPBE has no dispersion, which can give a molecule a false barrier to landing. The model has only the film's own surface and buries free carbon only where a quantity says so, so it can miss the decomposition that ends a real window. It assumes that by-products never return, so that an uphill cycle can run, that a dose of Si or B limits itself, and that just one layer of a compound film can react in a cycle, and mixes freely. It also assumes that H and a co-reactant's own species don't crowd the precursor's, though in DFT's layers they do. Many windows rest on that, so a note gives rev-vdW-DF2's value with shared crowding where it differs. Each cycle has its own list of steps, whose choice can change a carbon-bearing precursor's growth hundreds of times, and decide whether there is any. A full layer can jam, since a step's products need their whole size in it, which can give a false lack of growth. Growth can be very sensitive to those sizes: making one residue 7% smaller cut one cycle's a hundredfold, and giving fragments that differ only in H their own sizes, in place of one, moved some onsets by over 200 K, in several functionals alike. Growth counts as the film's where it's near its composition, the precursor doesn't go on depositing with its residues, and no one foreign solid stays favoured, with over one atom a nm² of its foreign elements on the face, through all the doses (in unlimited growth, the precursor's) of the last cycle, or of most of the last ones where they swing. One usually is after some dose, so a real film may be impure. Growth doesn't count as self-limited where a longer dose of the precursor, or of a co-reactant with Al or Zn, was found to raise the deposit steeply, to several layers. All four functionals put every checked deposition from a halide, a carbonyl or RuO4 too far uphill, by about half of its enthalpy's mean size, so a lack of growth, or etching, may be false even where they agree. This model missed our pass mark against published processes (70% of each outcome right, and temperatures within 50 K, better than guessing their median and 75% in order). So did an earlier version, whose cases guided its changes. It ran at its own doses, on flat faces, and is fitted to no case, but wasn't built blind to any. Growth counted, self-limited or not, at any temperature that the paper tried, unless one foreign solid stayed favoured. The figures are rev-vdW-DF2's. Its new cases are too few for a pass. Of 6 processes that grew the metal, it grew it in 3, but all of those are just old cases with one more dose. In 6 that grew an oxide or a nitride, it grew no metal, but nothing else either. For 7 precursors, its temperatures of decomposition were a mean 219 K from the published ones (42% of the absolute temperature; +162 K with its sign), or 120 K (23%; +40 K) if their carbon can become graphite, against 85 K for guessing their median. Many of the published ones are only upper bounds, and one is disputed. On the old cases, which are no test of the changes, it grew the metal in 19 of the 24 that did (RPBE in 4, and rev-vdW-DF2 in 2 if every adsorbate crowds every other), and wrongly in 3 of the 11 that didn't. It was off by 78 K (16%; +58 K) in 18 lowest reported temperatures of growth, against 47 K for guessing, and by 267 K (50%; +255 K) in 8 of decomposition, or 126 K (24%; +37 K) with graphite, against 86 K. Temperatures outside 50 to 650 °C count as those ends, and without graphite 9 of the 15 precursors didn't decompose below 650 °C. Most of the processes that grew the metal burn the ligands of Ru, Rh or Ir, and none confirms the model's growth from a chloride, or of a silicide or an aluminide. The model also missed our pass mark on published processes for Co, Cu, Ni, Pt, W and four nitrides, with no silicide or aluminide among them. They were listed beforehand, but the model was then changed after runs on closely related cycles, and a few weren't calculated. In rev-vdW-DF2 it grew the metal in 13 of 15 that did (7 if every adsorbate crowds every other, and 4 in RPBE), though two of those were only a Cu precursor's own decomposition. The count stayed at 13 until more of nitrogen's steps were added, which made it 14, but that came after these results had been seen, so the gain is no test. It grew the metal in just 2 of 12 more that had been set aside as poorer tests. It grew a conducting nitride in 2 of 10 that did, and only from 450 °C. Of 28 that gave an oxide, another nitride or nothing, it wrongly grew the conductor in 11 (4 with that crowding), and nothing in 14. With O₂ or O₃ as the only co-reactant, all 12 processes of Co, Cu, Ni and W really gave oxides, but it gave the metal in 7. It was off by a mean 122 K (23% of the absolute temperature; +89 K with its sign) in 11 lowest reported temperatures of growth, most of all on the nitrides, against 79 K for guessing their median. In 11 temperatures of decomposition, many only bounds and none on Cu or Ni, it was off by 264 K (51%; +264 K), or 135 K (26%; +84 K) with graphite, against 66 K. Those figures count as 650 °C the 2 that didn't grow below that, and the 7 that didn't decompose (1 with graphite)."], "members": [{"member": "Ti(C6H6)2", "note": "Any metal from the precursor by itself grows at this compound face's rates, though it would soon cover the face, so such growth may be false. The precursor's carbon has no sink in the model's main runs, so any that stays shuts the face, and limits the growth by assumption. A lack of deposition by the precursor alone, or a window's upper end, is therefore no sign that it's stable. In the other limit, if its carbon can also become graphite with no barrier, which may be too easy, the precursor alone first goes on depositing at 400 °C in rev-vdW-DF2. Only bare C atoms and chains become graphite, so any other fragments can jam the face, and delay that by over 100 K. ", "rev-vdW-DF2": 0.0, "r²SCAN+rVV10": 0.0, "optB88-vdW": 0.0, "RPBE": 0.0}, {"member": "Ti(CH3)2Cp2", "note": "The precursor's carbon has no sink in the model's main runs, so any that stays shuts the face, and limits the growth by assumption. A lack of deposition by the precursor alone, or a window's upper end, is therefore no sign that it's stable. In the other limit, if its carbon can also become graphite with no barrier, which may be too easy, the precursor alone first goes on depositing at 500 °C in rev-vdW-DF2. Only bare C atoms and chains become graphite, so any other fragments can jam the face, and delay that by over 100 K.", "rev-vdW-DF2": 0.0, "r²SCAN+rVV10": 0.0, "optB88-vdW": 0.0, "RPBE": 0.0}, {"member": "Ti(CH3)Cl3", "note": "The precursor's carbon has no sink in the model's main runs, so any that stays shuts the face, and limits the growth by assumption. A lack of deposition by the precursor alone, or a window's upper end, is therefore no sign that it's stable. In the other limit, if its carbon can also become graphite with no barrier, which may be too easy, the precursor alone first goes on depositing at 200 °C in rev-vdW-DF2. Only bare C atoms and chains become graphite, so any other fragments can jam the face, and delay that by over 100 K. In optB88-vdW the equations couldn't be integrated at some temperatures up to 400 °C, which count as giving no growth.", "rev-vdW-DF2": 0.0, "r²SCAN+rVV10": 0.0, "optB88-vdW": 0.0, "RPBE": 0.0}, {"member": "Ti(CH3CH(CH3)O)4", "note": "Any metal from the precursor by itself grows at this compound face's rates, though it would soon cover the face, so such growth may be false. The precursor's carbon has no sink in the model's main runs, so any that stays shuts the face, and limits the growth by assumption. A lack of deposition by the precursor alone, or a window's upper end, is therefore no sign that it's stable. In the other limit, if its carbon can also become graphite with no barrier, which may be too easy, the precursor alone first goes on depositing at 200 °C in rev-vdW-DF2. Only bare C atoms and chains become graphite, so any other fragments can jam the face, and delay that by over 100 K.", "rev-vdW-DF2": 0.0, "r²SCAN+rVV10": 0.0, "optB88-vdW": 0.0, "RPBE": 0.0}, {"member": "Ti(N(CH3)2)2Cl2", "note": "Any metal from the precursor by itself grows at this compound face's rates, though it would soon cover the face, so such growth may be false. The precursor's carbon has no sink in the model's main runs, so any that stays shuts the face, and limits the growth by assumption. A lack of deposition by the precursor alone, or a window's upper end, is therefore no sign that it's stable. In the other limit, if its carbon can also become graphite with no barrier, which may be too easy, the precursor alone first goes on depositing at 175 °C in rev-vdW-DF2. Only bare C atoms and chains become graphite, so any other fragments can jam the face, and delay that by over 100 K.", "rev-vdW-DF2": 0.0, "r²SCAN+rVV10": 0.0, "optB88-vdW": 0.0, "RPBE": 0.0}, {"member": "Ti(N(CH3)2)3Cp", "note": "The precursor's carbon has no sink in the model's main runs, so any that stays shuts the face, and limits the growth by assumption. A lack of deposition by the precursor alone, or a window's upper end, is therefore no sign that it's stable. In the other limit, if its carbon can also become graphite with no barrier, which may be too easy, the precursor alone first goes on depositing at 575 °C in rev-vdW-DF2. Only bare C atoms and chains become graphite, so any other fragments can jam the face, and delay that by over 100 K.", "rev-vdW-DF2": 0.0, "r²SCAN+rVV10": 0.0, "optB88-vdW": 0.0, "RPBE": 0.0}, {"member": "Ti(N(CH3)2)4", "note": "The precursor's carbon has no sink in the model's main runs, so any that stays shuts the face, and limits the growth by assumption. A lack of deposition by the precursor alone, or a window's upper end, is therefore no sign that it's stable. In the other limit, if its carbon can also become graphite with no barrier, which may be too easy, the precursor alone first goes on depositing at 600 °C in rev-vdW-DF2. Only bare C atoms and chains become graphite, so any other fragments can jam the face, and delay that by over 100 K.", "rev-vdW-DF2": 0.0, "r²SCAN+rVV10": 0.0, "optB88-vdW": 0.0, "RPBE": 0.0}, {"member": "TiBr4", "rev-vdW-DF2": 0.0, "r²SCAN+rVV10": 0.0, "optB88-vdW": 0.0, "RPBE": 0.0}, {"member": "TiCl4", "rev-vdW-DF2": 0.0, "r²SCAN+rVV10": 0.0, "optB88-vdW": 0.0, "RPBE": 0.0}, {"member": "TiCpCl3", "note": "The precursor's carbon has no sink in the model's main runs, so any that stays shuts the face, and limits the growth by assumption. A lack of deposition by the precursor alone, or a window's upper end, is therefore no sign that it's stable. In the other limit, if its carbon can also become graphite with no barrier, which may be too easy, the precursor alone first goes on depositing at 475 °C in rev-vdW-DF2. Only bare C atoms and chains become graphite, so any other fragments can jam the face, and delay that by over 100 K.", "rev-vdW-DF2": 0.0, "r²SCAN+rVV10": 0.0, "optB88-vdW": 0.0, "RPBE": 0.0}, {"member": "TiF4", "note": "TiF3 leaves as fast as its vapour pressure in the model allows at 375 to 450 °C in r²SCAN+rVV10; 325 to 350 °C in optB88-vdW. That rate is an upper bound, and the pressure can be several powers of ten off, so any etching, onset or end of growth there is unsure.", "rev-vdW-DF2": 0.0, "r²SCAN+rVV10": 0.0, "optB88-vdW": 0.0, "RPBE": 0.0}, {"member": "TiI4", "note": "Up to 400 °C the film is etched as TiI3 (which is assumed to be as volatile as TiBr3) in only some functionals (400 °C in RPBE), so that may be their error.", "rev-vdW-DF2": 0.0, "r²SCAN+rVV10": 0.0, "optB88-vdW": 0.0, "RPBE": 0.0}], "agreement": {"margin": 25.0, "all methods but RPBE": {"on_each_member's_sign": {"agree": 0, "disagree": 0, "too_close_to_tell": 12}, "on_each_pair's_order": {"agree": 0, "disagree": 0, "too_close_to_tell": 66}}, "all methods": {"on_each_member's_sign": {"agree": 0, "disagree": 0, "too_close_to_tell": 12}, "on_each_pair's_order": {"agree": 0, "disagree": 0, "too_close_to_tell": 66}}, "r²SCAN+rVV10 against rev-vdW-DF2": {"on_each_member's_sign": {"agree": 0, "disagree": 0, "too_close_to_tell": 12}, "on_each_pair's_order": {"agree": 0, "disagree": 0, "too_close_to_tell": 66}, "mean_difference": 0.0, "mean_absolute_difference_as_percent_of_the_mean_size": null, "mean_absolute_difference_in_changes_between_members_as_percent_of_their_mean_size": null}, "optB88-vdW against rev-vdW-DF2": {"on_each_member's_sign": {"agree": 0, "disagree": 0, "too_close_to_tell": 12}, "on_each_pair's_order": {"agree": 0, "disagree": 0, "too_close_to_tell": 66}, "mean_difference": 0.0, "mean_absolute_difference_as_percent_of_the_mean_size": null, "mean_absolute_difference_in_changes_between_members_as_percent_of_their_mean_size": null}, "RPBE against rev-vdW-DF2": {"on_each_member's_sign": {"agree": 0, "disagree": 0, "too_close_to_tell": 12}, "on_each_pair's_order": {"agree": 0, "disagree": 0, "too_close_to_tell": 66}, "mean_difference": 0.0, "mean_absolute_difference_as_percent_of_the_mean_size": null, "mean_absolute_difference_in_changes_between_members_as_percent_of_their_mean_size": null}}}]}